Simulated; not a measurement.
{"title": "Electromigration barriers: the Al antisite with a vacancy in Cu3Al", "crystal": {"formula": "Cu3Al", "structure": "space group Pmmn", "space group": "Pmmn (59)", "r²SCAN conventional cell's edges in Å, and its angles": [4.187, 5.139, 4.477, 90.0, 90.0, 90.0]}, "method": "Plane-wave PAW DFT in our DFT code, in a periodic cell of 128 sites, at the perfect crystal's lattice at 0 K, with no spin–orbit coupling or zero-point energy. The learned potential PET-MAD proposed the starting structures, and gives none of the values. Structures and vibrations are r²SCAN's, without spin, with 0.25 eV of Gaussian smearing and k-points about 0.26 Å⁻¹ apart. Energies are single points on an interpolated mesh that is three times as fine, extrapolated from 0.15 eV of smearing to none, each with a search for lower electronic and magnetic states at 0.38 Å⁻¹. PBEsol and RPBE take those structures, scaled to their own volumes of the crystal. The smooth cutoff's middle is 450 eV in r²SCAN and 360 eV in the others. Each energy is corrected to zero pressure, by r²SCAN's stress and bulk modulus. The vibrations of form 2, form 3, form 5, form 4, form 6, form 7, form 9, form 8, form 12, form 10, form 13, the saddle of hop 3, the saddle of hop 4, the saddle of hop 5, the saddle of hop 6, the saddle of hop 11 and the saddle of hop 12 were run separately, in 359 minutes on an H100, and aren't among its listed runs.", "lab_check": "This method missed its lab check. The main method differed from the measured values of 12 energies of vacancies' formation and migration by 12% on average; 5 elements' activation energies of self-diffusion by 3% on average; 5 elements' diffusion coefficients at high temperatures by a factor of 6.9 on average (all too low); 7 tracers' activation energies in compounds by 27% on average (5 too high); and 4 tracers' diffusion coefficients in compounds by a factor of 110 on average (all too low). Those are in Al, Co, Cu, Mo, MoSi2, Ni2Si, Ni3Al, NiAl, TiAl and W, and we found no firm value for Ru, Rh or Ir. Only the compounds' tracers were outside our limits. Compounds were taken as exactly stoichiometric, though a slight excess of one element can move their energies by more than these misses.", "our_tests": "In r²SCAN, in five or six crystals of high symmetry, cells of over twice the size moved 24 single defects' formation energies by 2% on average (0.13 eV at most), and 10 vacancies' barriers by 2% (0.08 eV). One of those cells' 9 searches for an interstitial missed its lowest form, by 0.2 eV. Denser k-points moved such energies by under 1% on average, and prefactors by up to threefold. A second search, on another potential, repeated 20 of 20 defects' barriers, and VASP's single points differed on 13 by under 1% on average (0.04 eV at most). A search can still miss a lower form or route. ", "about": "As this defect travels it carries 1 Al atom with it and 2 Cu atoms the other way. A migration barrier is the highest saddle of the lowest route found on which the defect advances without end, over the lowest form that has the same atoms, which needn't lie on that route. How much it carries depends on its number too, so the activation energy adds its formation energy, with atoms taken from or given to the bulk. That is an effective energy at 300 °C, with the chemical potentials that the bulk's single defects set at the exact composition. Rates are from classical harmonic transition-state theory, with the forms in equilibrium with each other, and are poor for barriers under about 0.15 eV. All methods use r²SCAN's vibrations of all the free atoms, in which any mode under 1.0 THz counts as that, but for a saddle's unstable one. Diffusion is that of a walk on the listed hops. A hop with no prefactor of its own takes that of r²SCAN's limiting one, and a form with no vibrations of its own takes the entropy of r²SCAN's lowest. The walk's count of parallel paths can be threefold off. The temperatures stand for a working chip, an accelerated test and the hottest step in making its wiring, at zero pressure. The current's force isn't calculated here. Lengths are in Å, volumes in Å³, charges in e and moments in μB. Bader charges are rough, and are left out where the program found their basins unstable.", "search": {"about": "The potential tried hops of near atoms of either element into an empty site, and of two in a chain where one alone fell back. The defect had to stay within about 5 Å across, with at most three further misplaced atoms or empty sites. It sought no saddle over 7 eV. r²SCAN screened the likely hops by single points, and refined the lowest routes by climbing-image elastic bands.", "on the potential": {"forms": 695, "elastic bands": 1112}, "in r²SCAN": {"single points": 62, "relaxations": 16, "elastic bands": 13}}, "effective formation energy of its lowest form, eV": {"r²SCAN": 1.31, "PBEsol": 1.36, "RPBE": 1.16, "spread": "0.20 eV, or 16% of their mean size"}, "binding energy of form 1 against its parts far apart (Cu vacancy and Al on Cu's site), in eV, positive if bound": {"r²SCAN": 0.04, "PBEsol": 0.05, "RPBE": 0.03}, "supercell": [[8.3747, 0.0, 8.9542], [8.3747, 0.0, -8.9542], [8.3747, 10.2772, 0.0]], "perfect crystal, in r²SCAN": {"Al": {"mean Bader charge": 1.69, "mean Bader volume": 6.9}, "Cu": {"mean Bader charge": -0.56, "mean Bader volume": 13.73}}, "forms, with energies over each method's lowest": [{"form": 1, "energy, eV": {"r²SCAN": 0.0, "PBEsol": 0.0, "RPBE": 0.0}, "in r²SCAN": {"parts": [{"part": "Cu vacancy", "site's multiplicity and symmetry": "2, mm2", "neighbours": {"Al": "1 at 2.39, 2 at 2.48, 1 at 2.50", "Cu": "2 at 2.55, 3 at 2.57, 1 at 2.59, 1 at 2.63, 1 at 2.64"}, "neighbours in the perfect cell": {"Cu": "6 at 2.57, 2 at 2.59", "Al": "4 at 2.57"}}, {"part": "Al on Cu's site", "site's multiplicity and symmetry": "4, m..", "neighbours": {"Cu": "2 at 2.52, 2 at 2.54, 1 at 2.56, 3 at 2.58", "Al": "2 at 2.68, 1 at 2.72, 1 at 2.73"}}], "the parts' distances from each other, from an antisite's lattice site": [4.92], "structure": {"elements, in order": "Al33Cu94", "positions": [[8.3696, -0.049, -5.8968], [10.6202, 2.6144, -7.3497], [4.1875, -0.0109, -1.529], [6.276, 2.5707, -2.9768], [4.1845, 0.091, 2.9673], [6.2306, 2.5714, 1.5409], [12.5653, 0.0004, -1.4897], [14.654, 2.5673, -2.9766], [12.5591, 5.0439, -5.9922], [14.6646, 7.7078, -7.4537], [8.3729, 0.0001, -1.4986], [10.4711, 2.5706, -2.9673], [8.3778, -0.0009, 2.9588], [10.4614, 2.5708, 1.5005], [8.3768, -0.05, 7.3477], [10.4715, 2.5674, 5.9703], [8.3727, 5.1401, -1.4955], [10.4635, 7.7083, -2.9745], [8.3784, 5.1332, 2.9796], [10.4603, 7.7241, 1.5024], [16.7514, 5.1196, -1.4879], [18.8461, 7.7042, -2.9714], [12.5651, -0.0075, 2.9767], [14.5923, 2.621, 1.5324], [12.5645, 5.1399, -1.4901], [14.6526, 7.7017, -2.9733], [12.5637, 5.1471, 2.9742], [14.6569, 7.7203, 1.4917], [12.5603, 5.1501, 7.4264], [14.6602, 7.7113, 5.98], [16.7434, 5.1335, 2.9741], [18.8422, 7.7013, 1.493], [16.7703, 1.3076, 0.7003], [8.3903, 2.55, -5.9899], [2.0957, 0.0496, 1.5253], [16.7591, 3.83, 0.7464], [10.4673, 1.2887, -5.1772], [10.4612, 3.8663, -5.1718], [4.1858, 2.5702, -1.5094], [6.2795, -0.0069, -2.994], [12.5643, 1.2861, 5.2012], [12.5594, 3.8551, 5.2037], [6.2787, 1.2846, -0.7355], [6.2838, 3.8549, -0.7369], [14.642, 0.0028, -2.9952], [6.2605, 0.0275, 1.5002], [4.19, 1.2883, 0.6917], [4.207, 3.8672, 0.6848], [6.2766, 1.2877, 3.754], [14.6551, 3.8524, -5.1935], [12.5667, 2.5698, -1.4843], [12.5587, 1.3052, -3.7485], [12.5618, 3.8336, -3.75], [14.6649, 1.2762, -0.7266], [14.6534, 3.8566, -0.7304], [12.5638, 7.6841, -5.9765], [6.2704, 5.1174, 1.506], [20.9412, 6.4287, 0.7345], [20.9463, 8.9842, 0.7343], [14.645, 6.4049, -5.2092], [14.6467, 8.9848, -5.2099], [8.3737, 2.5706, -1.4898], [10.4698, 0.0005, -2.9787], [8.3658, 1.295, -3.7329], [8.3645, 3.8496, -3.7388], [10.4734, 1.2802, -0.7321], [10.4686, 3.8593, -0.7332], [8.3614, 2.569, 2.9785], [10.4768, -0.0043, 1.4827], [8.3694, 1.2963, 0.7274], [8.3692, 3.8448, 0.7339], [10.466, 1.2766, 3.7319], [10.463, 3.8622, 3.7395], [16.7532, 2.5461, -1.5122], [10.482, -0.0068, 5.9455], [8.3815, 1.2869, 5.1852], [8.3817, 3.8423, 5.2144], [2.0949, 1.2769, -0.7344], [18.8466, 3.8468, -0.727], [8.3751, 7.699, -1.4793], [10.4702, 5.1382, -2.9765], [16.7539, 6.4225, 5.2084], [16.7439, 8.9714, 5.1704], [10.4672, 6.4217, -0.729], [10.4694, 9.0062, -0.7275], [16.7486, 7.6924, -5.9557], [10.4669, 5.1483, 1.4896], [8.3668, 6.4261, 0.746], [8.3845, 9.0104, 0.7427], [10.4714, 6.4256, 3.7416], [18.8586, 9.0036, -5.2042], [16.75, 7.6987, -1.4815], [10.4694, 5.1409, 5.9624], [16.7441, 6.4119, -3.7344], [16.7541, 8.9657, -3.7188], [18.8499, 6.4086, -0.7301], [18.8441, 8.9949, -0.7329], [12.5438, 2.5724, 2.9989], [14.6717, 0.0182, 1.5026], [12.5647, 1.292, 0.7408], [12.5456, 3.8636, 0.7354], [6.2813, 1.2849, -5.2089], [14.6568, 3.868, 3.7507], [12.5576, 7.7037, -1.4941], [14.6538, 5.1325, -2.981], [12.5592, 6.4032, -3.7525], [12.5617, 8.9651, -3.7552], [14.6572, 6.4211, -0.7356], [14.6475, 9.0047, -0.731], [12.5606, 7.7315, 2.9781], [14.6536, 5.1586, 1.4834], [12.5578, 6.4443, 0.7337], [12.5535, 9.0002, 0.7347], [14.6546, 6.4301, 3.7374], [14.6432, 9.0075, 3.7345], [20.9413, 7.717, -1.4929], [14.6526, 5.1457, 5.9625], [12.5642, 6.4459, 5.2006], [12.5621, 9.0064, 5.2023], [6.2752, 6.4121, -0.7268], [23.039, 8.9972, -0.7309], [16.7487, 7.7026, 2.9763], [18.8593, 5.1248, 1.5036], [16.7582, 6.4199, 0.7381], [16.7414, 8.9933, 0.7332], [10.4757, 6.4115, -5.2125], [18.8474, 8.9869, 3.73]]}}}, {"form": 2, "energy, eV": {"r²SCAN": 0.01, "PBEsol": 0.01, "RPBE": 0.01}, "in r²SCAN": {"parts": [{"part": "Cu vacancy", "site's multiplicity and symmetry": "2, mm2"}, {"part": "Al on Cu's site", "site's multiplicity and symmetry": "4, m.."}], "the parts' distances from each other, from an antisite's lattice site": [4.46], "its vibrations' entropy over form 1's, with thermal expansion, in k": 0.1, "its share of these defects at 300 °C": 0.18}}, {"form": 3, "energy, eV": {"r²SCAN": 0.02, "PBEsol": 0.02, "RPBE": 0.02}, "in r²SCAN": {"parts": [{"part": "Cu vacancy", "site's multiplicity and symmetry": "2, mm2"}, {"part": "Al on Cu's site", "site's multiplicity and symmetry": "4, m.."}], "the parts' distances from each other, from an antisite's lattice site": [4.47], "its vibrations' entropy over form 1's, with thermal expansion, in k": 0.0, "its share of these defects at 300 °C": 0.08}}, {"form": 4, "energy, eV": {"r²SCAN": 0.03, "PBEsol": 0.03, "RPBE": 0.03}, "in r²SCAN": {"parts": [{"part": "Cu vacancy", "site's multiplicity and symmetry": "2, mm2"}, {"part": "Al on Cu's site", "site's multiplicity and symmetry": "4, m.."}], "the parts' distances from each other, from an antisite's lattice site": [4.45], "its vibrations' entropy over form 1's, with thermal expansion, in k": 0.2, "its share of these defects at 300 °C": 0.14}}, {"form": 5, "energy, eV": {"r²SCAN": 0.03, "PBEsol": 0.03, "RPBE": 0.03}, "in r²SCAN": {"parts": [{"part": "Cu vacancy", "site's multiplicity and symmetry": "2, mm2"}, {"part": "Al on Cu's site", "site's multiplicity and symmetry": "4, m.."}], "the parts' distances from each other, from an antisite's lattice site": [4.45], "its vibrations' entropy over form 1's, with thermal expansion, in k": 0.2, "its share of these defects at 300 °C": 0.07}}, {"form": 6, "energy, eV": {"r²SCAN": 0.08, "PBEsol": 0.08, "RPBE": 0.06}, "in r²SCAN": {"parts": [{"part": "Cu vacancy", "site's multiplicity and symmetry": "2, mm2"}, {"part": "Al on Cu's site", "site's multiplicity and symmetry": "4, m.."}], "the parts' distances from each other, from an antisite's lattice site": [2.57], "its vibrations' entropy over form 1's, with thermal expansion, in k": 0.2, "its share of these defects at 300 °C": 0.05}}, {"form": 7, "energy, eV": {"r²SCAN": 0.09, "PBEsol": 0.08, "RPBE": 0.06}, "in r²SCAN": {"parts": [{"part": "Cu vacancy", "site's multiplicity and symmetry": "4, m.."}, {"part": "Al on Cu's site", "site's multiplicity and symmetry": "4, m.."}], "the parts' distances from each other, from an antisite's lattice site": [4.19], "its vibrations' entropy over form 1's, with thermal expansion, in k": 0.4, "its share of these defects at 300 °C": 0.06}}, {"form": 8, "energy, eV": {"r²SCAN": 0.1, "PBEsol": 0.09, "RPBE": 0.07}, "in r²SCAN": {"parts": [{"part": "Cu vacancy", "site's multiplicity and symmetry": "4, m.."}, {"part": "Al on Cu's site", "site's multiplicity and symmetry": "4, m.."}], "the parts' distances from each other, from an antisite's lattice site": [3.63], "its vibrations' entropy over form 1's, with thermal expansion, in k": 0.3, "its share of these defects at 300 °C": 0.04}}, {"form": 9, "energy, eV": {"r²SCAN": 0.1, "PBEsol": 0.08, "RPBE": 0.07}, "in r²SCAN": {"parts": [{"part": "Cu vacancy", "site's multiplicity and symmetry": "4, m.."}, {"part": "Al on Cu's site", "site's multiplicity and symmetry": "4, m.."}], "the parts' distances from each other, from an antisite's lattice site": [2.56], "its vibrations' entropy over form 1's, with thermal expansion, in k": 0.4, "its share of these defects at 300 °C": 0.05}}, {"form": 10, "energy, eV": {"r²SCAN": 0.1, "PBEsol": 0.08, "RPBE": 0.07}, "in r²SCAN": {"parts": [{"part": "Cu vacancy", "site's multiplicity and symmetry": "4, m.."}, {"part": "Al on Cu's site", "site's multiplicity and symmetry": "4, m.."}], "the parts' distances from each other, from an antisite's lattice site": [2.56], "its vibrations' entropy over form 1's, with thermal expansion, in k": 0.4, "its share of these defects at 300 °C": 0.02}}, {"form": 11, "energy, eV": {"r²SCAN": 0.1, "PBEsol": 0.09, "RPBE": 0.07}, "in r²SCAN": {"parts": [{"part": "Cu vacancy", "site's multiplicity and symmetry": "4, m.."}, {"part": "Al on Cu's site", "site's multiplicity and symmetry": "4, m.."}], "the parts' distances from each other, from an antisite's lattice site": [2.58]}}, {"form": 12, "energy, eV": {"r²SCAN": 0.1, "PBEsol": 0.1, "RPBE": 0.07}, "in r²SCAN": {"parts": [{"part": "Cu vacancy", "site's multiplicity and symmetry": "4, m.."}, {"part": "Al on Cu's site", "site's multiplicity and symmetry": "4, m.."}], "the parts' distances from each other, from an antisite's lattice site": [3.63], "its vibrations' entropy over form 1's, with thermal expansion, in k": 0.4, "its share of these defects at 300 °C": 0.04}}, {"form": 13, "energy, eV": {"r²SCAN": 0.13, "PBEsol": 0.12, "RPBE": 0.09}, "in r²SCAN": {"parts": [{"part": "Cu vacancy", "site's multiplicity and symmetry": "4, m.."}, {"part": "Al on Cu's site", "site's multiplicity and symmetry": "4, m.."}], "the parts' distances from each other, from an antisite's lattice site": [3.66], "its vibrations' entropy over form 1's, with thermal expansion, in k": 0.4, "its share of these defects at 300 °C": 0.03}}, {"form": 14, "energy, eV": {"r²SCAN": 0.33, "PBEsol": 0.38, "RPBE": 0.27}, "in r²SCAN": {"parts": ["Al vacancy", {"part": "Al on Cu's site", "site's multiplicity and symmetry": "4, m.."}, {"part": "Al on Cu's site", "site's multiplicity and symmetry": "4, m.."}], "the parts' distances from each other, from an antisite's lattice site": [2.57, 2.58, 3.63]}}, {"form": 15, "energy, eV": {"r²SCAN": 0.36, "PBEsol": 0.4, "RPBE": 0.29}, "in r²SCAN": {"parts": ["Al vacancy", {"part": "Al on Cu's site", "site's multiplicity and symmetry": "4, m.."}, {"part": "Al on Cu's site", "site's multiplicity and symmetry": "4, m.."}], "the parts' distances from each other, from an antisite's lattice site": [2.57, 2.57, 4.19]}}, {"form": 16, "energy, eV": {"r²SCAN": 0.46, "PBEsol": 0.51, "RPBE": 0.37}, "in r²SCAN": {"parts": ["Al vacancy", {"part": "Al on Cu's site", "site's multiplicity and symmetry": "4, m.."}, {"part": "Al on Cu's site", "site's multiplicity and symmetry": "4, m.."}], "the parts' distances from each other, from an antisite's lattice site": [2.57, 2.59, 3.66]}}], "hops, with energies likewise": [{"hop": 1, "from form": 12, "to form": 14, "moves": ["Al goes 2.26 Å along about ⟨01-2⟩, from Al's site to Cu's site"], "saddle, eV": {"r²SCAN": 0.66, "PBEsol": 0.6, "RPBE": 0.52}}, {"hop": 2, "from form": 7, "to form": 15, "moves": ["Al goes 2.25 Å along about ⟨-211⟩, from Al's site to Cu's site"], "saddle, eV": {"r²SCAN": 0.67, "PBEsol": 0.6, "RPBE": 0.54}}, {"hop": 3, "from form": 8, "to form": 9, "moves": ["Cu goes 2.5 Å along about ⟨010⟩, from Cu's site to Cu's site"], "saddle, eV": {"r²SCAN": 0.77, "PBEsol": 0.72, "RPBE": 0.6}, "r²SCAN Vineyard prefactor from form 1, THz": 4.5}, {"hop": 4, "from form": 14, "to form": 8, "moves": ["Al goes 2.34 Å along about ⟨2-11⟩, from Cu's site to Al's site"], "saddle, eV": {"r²SCAN": 0.81, "PBEsol": 0.75, "RPBE": 0.66}, "r²SCAN Vineyard prefactor from form 1, THz": 7.4}, {"hop": 5, "from form": 6, "to form": 9, "moves": ["Cu goes 2.53 Å along about ⟨01-2⟩, from Cu's site to Cu's site"], "saddle, eV": {"r²SCAN": 0.83, "PBEsol": 0.78, "RPBE": 0.66}, "r²SCAN Vineyard prefactor from form 1, THz": 4.3}, {"hop": 6, "from form": 13, "to form": 16, "moves": ["Al goes 2.34 Å, from Al's site to Cu's site"], "saddle, eV": {"r²SCAN": 0.84, "PBEsol": 0.77, "RPBE": 0.68}, "r²SCAN Vineyard prefactor from form 1, THz": 7.1}, {"hop": 7, "from form": 9, "to form": 9, "moves": ["Al goes 2.39 Å along about ⟨201⟩, from Cu's site to Cu's site"], "saddle, eV": {"r²SCAN": 0.84, "PBEsol": 0.72, "RPBE": 0.66}}, {"hop": 8, "from form": 9, "to form": 12, "moves": ["Cu goes 2.57 Å along about ⟨010⟩, from Cu's site to Cu's site"], "saddle, eV": {"r²SCAN": 0.87, "PBEsol": 0.82, "RPBE": 0.69}, "r²SCAN Vineyard prefactor from form 1, THz": 6.3}, {"hop": 9, "from form": 9, "to form": 7, "moves": ["Cu goes 2.55 Å, from Cu's site to Cu's site"], "saddle, eV": {"r²SCAN": 0.9, "PBEsol": 0.85, "RPBE": 0.71}, "r²SCAN Vineyard prefactor from form 1, THz": 6.3}, {"hop": 10, "from form": 8, "to form": 11, "moves": ["Cu goes 2.52 Å, from Cu's site to Cu's site"], "saddle, eV": {"r²SCAN": 0.9, "PBEsol": 0.86, "RPBE": 0.71}, "r²SCAN Vineyard prefactor from form 1, THz": 6.2}, {"hop": 11, "from form": 16, "to form": 13, "moves": ["Al goes 2.41 Å along about ⟨01-2⟩, from Cu's site to Al's site"], "saddle, eV": {"r²SCAN": 0.9, "PBEsol": 0.85, "RPBE": 0.74}, "r²SCAN Vineyard prefactor from form 1, THz": 7.3}, {"hop": 12, "from form": 12, "to form": 10, "moves": ["Cu goes 2.54 Å, from Cu's site to Cu's site"], "saddle, eV": {"r²SCAN": 0.93, "PBEsol": 0.89, "RPBE": 0.74}, "r²SCAN Vineyard prefactor from form 1, THz": 6.2}, {"hop": 13, "from form": 6, "to form": 13, "moves": ["Cu goes 2.59 Å along about ⟨012⟩, from Cu's site to Cu's site"], "saddle, eV": {"r²SCAN": 0.94, "PBEsol": 0.95, "RPBE": 0.74}, "r²SCAN Vineyard prefactor from form 1, THz": 5.2}], "directions": {"along a": {"the hops in one period of r²SCAN's route, each in some orientation and sense": [9, 2, 2, 9, 7, 9, 2, 2, 9, 7], "limiting hop": {"r²SCAN": 9, "PBEsol": 9, "RPBE": 10}, "migration barrier, eV": {"r²SCAN": 0.9, "PBEsol": 0.85, "RPBE": 0.71, "spread": "0.19 eV, or 23% of their mean size"}, "form 1 isn't on this route, whose barrier from its own lowest form is, in eV": {"r²SCAN": 0.81, "PBEsol": 0.77, "RPBE": 0.65}, "activation energy, with its formation, eV": {"r²SCAN": 2.21, "PBEsol": 2.21, "RPBE": 1.87, "spread": "0.34 eV, or 16% of their mean size"}, "r²SCAN migration volume": 2.4, "rates": {"r²SCAN unstable mode, i THz": 2.6, "r²SCAN Vineyard prefactor from form 1, in the fixed cell, THz": 6.3, "prefactor with thermal expansion, as used, THz": 21.0, "prefactor in a method with another limiting hop or lowest form, from r²SCAN's vibrations of those, with thermal expansion, as used, THz": {"RPBE": 22.0}, "log10 of the passages over one such saddle each way, per second, over the number of defects in the lowest form": {"100 °C": {"r²SCAN": 1.2, "PBEsol": 1.9, "RPBE": 3.7, "spread": 2.5}, "300 °C": {"r²SCAN": 5.4, "PBEsol": 5.9, "RPBE": 7.1, "spread": 1.7}, "400 °C": {"r²SCAN": 6.6, "PBEsol": 7.0, "RPBE": 8.0, "spread": 1.4}}}, "log10 of the defect's own diffusion coefficient at 300 °C, in cm²/s": {"r²SCAN": -10.8, "PBEsol": -10.4, "RPBE": -9.2}, "limiting saddle, in r²SCAN": {"moving atoms": [{"element": "Cu", "off the straight line": 0.03, "neighbours": {"Cu": "2 at 2.37, 4 at 2.75", "Al": "2 at 2.40"}}], "structure": {"elements, in order": "Al33Cu94", "positions": [[8.4012, -0.0388, -5.873], [10.5153, 2.6016, -7.4367], [4.1803, -0.0016, -1.4947], [6.2753, 2.5814, -2.9431], [4.1856, -0.0067, 2.9559], [6.2857, 2.5706, 1.4903], [12.5084, -0.0395, -1.6319], [14.6424, 2.5351, -2.9631], [12.5599, 5.1563, -5.9913], [14.6622, 7.7215, -7.4646], [8.3822, 0.0014, -1.491], [10.4472, 2.5663, -2.9995], [8.3672, 0.0023, 2.9587], [10.4873, 2.5418, 1.5026], [8.3905, -0.0431, 7.3147], [10.4754, 2.5579, 5.9671], [8.3799, 5.1493, -1.4889], [10.4623, 7.7069, -2.9708], [8.3793, 5.1354, 2.974], [10.4607, 7.7063, 1.4969], [16.7284, 5.0966, -1.4772], [18.8537, 7.6992, -2.9711], [12.5757, 0.0366, 2.9627], [14.6311, 2.691, 1.6983], [12.5661, 5.1325, -1.4913], [14.6507, 7.6862, -2.9598], [12.5747, 5.1194, 2.9631], [14.6535, 7.7072, 1.4802], [12.5597, 5.1516, 7.4664], [14.6516, 7.7387, 5.9961], [16.7458, 5.1317, 2.9709], [18.8665, 7.7248, 1.4759], [16.6195, 1.2886, 0.647], [8.4007, 2.5473, -5.9635], [2.0642, 0.025, 1.4971], [16.7517, 3.8191, 0.741], [10.4793, 1.2831, -5.2176], [10.4691, 3.8763, -5.2141], [4.1757, 2.5692, -1.4738], [6.2804, -0.0072, -2.9643], [12.5686, 1.2871, 5.2289], [12.5556, 3.8638, 5.2497], [6.2822, 1.2811, -0.7298], [6.2826, 3.8707, -0.7262], [12.5772, 2.5778, -5.9762], [6.2795, 0.0025, 1.4698], [4.1742, 1.2898, 0.7292], [4.2, 3.8676, 0.7357], [6.2771, 1.2821, 3.7211], [14.6573, 3.8593, -5.2146], [12.5052, 2.6148, -1.6051], [6.2735, -0.0033, 5.9118], [12.56, 1.2887, -3.7836], [12.5599, 3.8686, -3.7795], [14.6384, 3.7343, -0.6989], [12.5784, 7.7368, -5.9905], [6.283, 5.1548, 1.4911], [20.9436, 6.4578, 0.7296], [20.9663, 9.1082, 0.7071], [14.6535, 6.406, -5.2032], [14.6554, 8.9746, -5.1612], [8.3789, 2.5726, -1.4788], [10.4395, -0.0031, -3.0173], [8.3658, 1.2995, -3.7188], [8.3791, 3.8619, -3.7271], [10.5242, 1.2734, -0.7208], [10.4628, 3.8479, -0.7267], [8.3708, 2.5728, 2.9771], [10.4698, -0.0023, 1.4881], [8.3953, 1.2915, 0.7249], [8.3743, 3.8553, 0.7426], [10.4753, 1.2722, 3.7224], [10.4629, 3.8609, 3.7467], [16.7513, 2.5368, -1.5275], [10.4934, -0.0062, 5.9411], [8.3675, 1.2903, 5.179], [8.3667, 3.837, 5.2089], [2.055, 1.2666, -0.7286], [18.8492, 3.8585, -0.7341], [8.3528, 7.7189, -1.4756], [10.4789, 5.1388, -2.9811], [16.7455, 6.4308, 5.2119], [16.7543, 8.9629, 5.1568], [10.4665, 6.4154, -0.7322], [10.4734, 8.9887, -0.7407], [16.7425, 7.6959, -5.961], [10.4899, 5.1164, 1.4835], [8.3813, 6.4318, 0.7414], [8.3818, 9.0123, 0.7231], [10.4754, 6.4066, 3.7451], [18.8507, 8.9785, -5.221], [16.7502, 7.6866, -1.4803], [10.4539, 5.131, 5.9785], [16.7439, 6.4036, -3.7301], [16.7498, 8.9514, -3.7042], [18.8407, 6.416, -0.738], [18.8401, 9.0005, -0.7388], [12.5386, 2.5801, 3.0498], [14.7299, -0.0375, 1.6446], [13.6181, 1.2965, 0.0296], [12.5661, 3.7465, 0.7105], [6.2802, 1.2913, -5.152], [14.6591, 3.9073, 3.8247], [12.5606, 7.6984, -1.4883], [14.6446, 5.1058, -2.9648], [12.5614, 6.4372, -3.7508], [12.5639, 8.9844, -3.7413], [14.6529, 6.393, -0.7343], [14.6526, 8.992, -0.7409], [12.559, 7.6881, 2.9688], [14.6545, 5.1689, 1.481], [12.5576, 6.413, 0.7294], [12.5519, 8.9832, 0.7303], [14.6585, 6.4412, 3.7471], [14.6544, 8.9882, 3.7041], [20.9501, 7.7121, -1.4793], [14.6578, 5.1674, 5.9971], [12.5676, 6.4172, 5.2085], [12.5597, 8.9603, 5.1649], [6.2815, 6.4451, -0.7254], [23.0262, 9.1488, -0.7122], [16.7637, 7.7035, 2.9599], [18.8405, 5.1529, 1.48], [16.7542, 6.4219, 0.7313], [16.7457, 8.9821, 0.7269], [10.4717, 6.4293, -5.2168], [18.8581, 8.9946, 3.7281]]}}}, "along b": {"the hops in one period of r²SCAN's route, each in some orientation and sense": [8, 1, 4, 3, 8, 1, 4, 3], "limiting hop": {"r²SCAN": 8, "PBEsol": 8, "RPBE": 8}, "migration barrier, eV": {"r²SCAN": 0.87, "PBEsol": 0.82, "RPBE": 0.69, "spread": "0.18 eV, or 23% of their mean size"}, "form 1 isn't on this route, whose barrier from its own lowest form is, in eV": {"r²SCAN": 0.77, "PBEsol": 0.74, "RPBE": 0.62}, "activation energy, with its formation, eV": {"r²SCAN": 2.18, "PBEsol": 2.18, "RPBE": 1.85, "spread": "0.33 eV, or 16% of their mean size"}, "r²SCAN migration volume": 2.5, "rates": {"r²SCAN unstable mode, i THz": 2.5, "r²SCAN Vineyard prefactor from form 1, in the fixed cell, THz": 6.3, "prefactor with thermal expansion, as used, THz": 23.0, "log10 of the passages over one such saddle each way, per second, over the number of defects in the lowest form": {"100 °C": {"r²SCAN": 1.7, "PBEsol": 2.3, "RPBE": 4.1, "spread": 2.4}, "300 °C": {"r²SCAN": 5.7, "PBEsol": 6.1, "RPBE": 7.3, "spread": 1.6}, "400 °C": {"r²SCAN": 6.9, "PBEsol": 7.2, "RPBE": 8.2, "spread": 1.3}}}, "log10 of the defect's own diffusion coefficient at 300 °C, in cm²/s": {"r²SCAN": -10.3, "PBEsol": -9.9, "RPBE": -8.9}, "limiting saddle, in r²SCAN": {"moving atoms": [{"element": "Cu", "off the straight line": 0.21, "neighbours": {"Al": "1 at 2.32, 1 at 2.49, 1 at 2.63", "Cu": "1 at 2.39, 1 at 2.41, 1 at 2.65, 2 at 2.70"}}], "structure": {"elements, in order": "Al33Cu94", "positions": [[8.3677, -0.035, -5.9149], [10.5172, 2.6066, -7.4322], [4.1864, -0.0055, -1.4972], [6.2792, 2.5722, -2.9399], [4.185, -0.0033, 2.9722], [6.28, 2.5718, 1.495], [12.6133, 0.0429, -1.4906], [14.6545, 2.572, -3.0046], [12.5583, 5.1451, -5.9861], [14.6615, 7.7373, -7.4706], [8.3798, -0.0047, -1.4954], [10.4436, 2.5705, -2.997], [8.3755, -0.0101, 2.948], [10.4761, 2.5722, 1.4974], [8.3773, -0.0553, 7.3258], [10.4873, 2.5653, 5.952], [8.3791, 5.141, -1.4901], [10.4668, 7.7056, -2.9767], [8.3733, 5.1421, 2.9731], [10.462, 7.7178, 1.4943], [16.6954, 5.0769, -1.4833], [18.8511, 7.7052, -2.9723], [12.5716, 0.014, 2.9713], [14.5851, 2.6344, 1.8009], [12.6103, 5.1075, -1.4937], [14.6533, 7.7008, -2.9733], [12.5729, 5.1287, 2.9627], [14.655, 7.6954, 1.4757], [12.553, 5.1485, 7.4617], [14.6612, 7.7207, 5.9837], [16.7376, 5.1182, 2.9567], [18.8454, 7.7088, 1.4814], [16.6651, 1.3193, 0.6434], [8.4073, 2.5487, -5.9519], [2.0684, 0.0264, 1.5014], [16.6857, 3.8006, 0.7115], [10.476, 1.2741, -5.2034], [10.4724, 3.8745, -5.2051], [4.1745, 2.5713, -1.4769], [6.2834, -0.0078, -2.9665], [12.5637, 1.2812, 5.2344], [12.5534, 3.8663, 5.2398], [6.2783, 1.2826, -0.7243], [6.2801, 3.8587, -0.723], [12.575, 2.5721, -5.9561], [6.2757, -0.0023, 1.4817], [4.1796, 1.2873, 0.7364], [4.1928, 3.8661, 0.7332], [6.2802, 1.2759, 3.7252], [14.6565, 3.8672, -5.2218], [12.4837, 2.5753, -1.5628], [6.2769, -0.0084, 5.9254], [12.5652, 1.2822, -3.7505], [12.566, 3.8609, -3.7504], [14.6377, 2.5291, -0.5184], [12.5644, 7.7183, -5.9806], [6.2829, 5.1492, 1.4888], [20.9395, 6.447, 0.7317], [20.9558, 9.0251, 0.7213], [14.6537, 6.4313, -5.2389], [14.65, 8.9854, -5.1974], [8.3808, 2.5707, -1.4776], [10.4821, -0.0021, -2.9756], [8.3786, 1.285, -3.721], [8.3785, 3.8562, -3.727], [10.4763, 1.2742, -0.7297], [10.4724, 3.867, -0.7304], [8.3721, 2.5701, 2.9779], [10.4893, 0.008, 1.4767], [8.38, 1.2866, 0.7314], [8.3795, 3.8544, 0.7392], [10.4578, 1.2663, 3.7327], [10.4543, 3.8755, 3.7425], [16.8063, 2.5244, -1.5756], [10.485, -0.0091, 5.949], [8.3711, 1.2735, 5.1689], [8.3692, 3.8479, 5.2044], [2.0819, 1.2567, -0.7312], [18.8315, 3.8597, -0.7336], [8.3692, 7.6997, -1.484], [10.4804, 5.1406, -2.9771], [16.7462, 6.4195, 5.2064], [16.7534, 8.9566, 5.1551], [10.4742, 6.417, -0.7386], [10.4763, 8.986, -0.7388], [16.7483, 7.7078, -5.9717], [10.4784, 5.1382, 1.4843], [8.3765, 6.4438, 0.7383], [8.3659, 9.0416, 0.7121], [10.472, 6.4203, 3.742], [18.8489, 8.9956, -5.2067], [16.7443, 7.6851, -1.4872], [10.4547, 5.1412, 5.9762], [16.7487, 6.4178, -3.7376], [16.7498, 8.9656, -3.7216], [18.8406, 6.4189, -0.7444], [18.8525, 8.9977, -0.7434], [12.5004, 2.5741, 3.0589], [14.6638, 0.0344, 1.4981], [12.6224, 1.3312, 0.7081], [12.608, 3.8261, 0.6972], [6.2822, 1.2586, -5.1359], [14.6546, 3.9095, 3.8397], [12.5686, 7.6962, -1.491], [14.6542, 5.1509, -3.0164], [12.5597, 6.429, -3.7507], [12.5686, 8.9803, -3.747], [14.654, 6.4099, -0.7475], [14.6539, 9.0111, -0.7377], [12.5601, 7.7003, 2.9758], [14.6544, 5.1463, 1.4592], [12.5663, 6.4068, 0.7197], [12.556, 8.9812, 0.7326], [14.6573, 6.4361, 3.7488], [14.6533, 8.9857, 3.7058], [20.9539, 7.7294, -1.4855], [14.654, 5.1547, 5.9982], [12.5691, 6.4334, 5.2099], [12.5654, 8.9867, 5.2083], [6.2801, 6.4109, -0.7302], [23.0429, 9.0337, -0.7378], [16.7497, 7.6872, 2.9577], [18.8289, 5.1421, 1.4764], [16.7395, 6.395, 0.7149], [16.7532, 8.9759, 0.7224], [10.4628, 6.418, -5.2187], [18.8515, 8.9912, 3.7245]]}}}, "along c": {"the hops in one period of r²SCAN's route, each in some orientation and sense": [13, 6, 11, 13, 5, 7, 5], "limiting hop": {"r²SCAN": 13, "PBEsol": 13, "RPBE": 13}, "migration barrier, eV": {"r²SCAN": 0.94, "PBEsol": 0.95, "RPBE": 0.74, "spread": "0.21 eV, or 24% of their mean size"}, "form 1 isn't on this route, whose barrier from its own lowest form is, in eV": {"r²SCAN": 0.86, "PBEsol": 0.87, "RPBE": 0.67}, "activation energy, with its formation, eV": {"r²SCAN": 2.25, "PBEsol": 2.31, "RPBE": 1.9, "spread": "0.41 eV, or 19% of their mean size"}, "r²SCAN migration volume": 2.7, "rates": {"r²SCAN unstable mode, i THz": 2.6, "r²SCAN Vineyard prefactor from form 1, in the fixed cell, THz": 5.2, "prefactor with thermal expansion, as used, THz": 20.0, "log10 of the passages over one such saddle each way, per second, over the number of defects in the lowest form": {"100 °C": {"r²SCAN": 0.6, "PBEsol": 0.5, "RPBE": 3.4, "spread": 2.9}, "300 °C": {"r²SCAN": 5.0, "PBEsol": 5.0, "RPBE": 6.8, "spread": 1.8}, "400 °C": {"r²SCAN": 6.3, "PBEsol": 6.2, "RPBE": 7.8, "spread": 1.6}}}, "log10 of the defect's own diffusion coefficient at 300 °C, in cm²/s": {"r²SCAN": -11.0, "PBEsol": -11.0, "RPBE": -9.4}, "limiting saddle, in r²SCAN": {"moving atoms": [{"element": "Cu", "off the straight line": 0.2, "neighbours": {"Al": "1 at 2.32, 2 at 2.42, 1 at 2.72", "Cu": "1 at 2.46, 1 at 2.63, 1 at 2.69, 1 at 2.75"}}], "structure": {"elements, in order": "Al33Cu94", "positions": [[8.2854, -0.1184, -5.865], [10.5431, 2.8373, -7.5456], [4.1777, 0.0062, -1.48], [6.2754, 2.5566, -2.9644], [4.2653, -0.072, 3.0079], [6.2696, 2.5613, 1.5076], [12.5623, 0.0057, -1.5092], [14.6597, 2.5548, -2.9668], [12.5522, 5.1079, -5.9884], [14.6552, 7.715, -7.4446], [8.3754, 0.0079, -1.5079], [10.4724, 2.5648, -3.0056], [8.3749, -0.0039, 2.9633], [10.4672, 2.5764, 1.4959], [8.387, -0.0434, 7.3848], [10.4696, 2.5718, 5.962], [8.3811, 5.144, -1.5032], [10.4668, 7.7008, -2.9768], [8.3713, 5.1193, 2.9852], [10.4651, 7.7721, 1.529], [16.7339, 5.1374, -1.5045], [18.8479, 7.7037, -2.9698], [12.5623, -0.0009, 2.9778], [14.6034, 2.6068, 1.528], [12.5588, 5.1459, -1.5094], [14.6415, 7.6854, -2.9658], [12.5669, 5.1272, 2.9806], [14.6568, 7.7149, 1.5006], [12.5759, 5.1583, 7.4315], [14.6649, 7.6883, 5.9867], [16.7541, 5.1082, 2.9651], [18.8443, 7.747, 1.4897], [16.8245, 1.2531, 0.7647], [8.4406, 2.4952, -5.9948], [16.7219, 3.8597, 0.7239], [10.4418, 0.8297, -6.3906], [10.4652, 3.8692, -5.2084], [4.1732, 2.5714, -1.4677], [6.272, -0.0104, -2.9785], [12.5592, 1.285, 5.2224], [12.5674, 3.8444, 5.215], [6.2662, 1.2791, -0.7211], [6.2972, 3.8566, -0.7403], [12.5023, 2.504, -5.9592], [6.2808, 0.0018, 1.4819], [4.1174, 1.2708, 0.7865], [4.2435, 3.8993, 0.6986], [6.2856, 1.2703, 3.7539], [14.6376, 3.8334, -5.2154], [12.5614, 2.5753, -1.4943], [6.2829, -0.0122, 5.9678], [12.5502, 1.2752, -3.7457], [12.5523, 3.8271, -3.7582], [14.6712, 1.2768, -0.7199], [14.6438, 3.8601, -0.7363], [12.5519, 7.6949, -5.9682], [6.2929, 5.1421, 1.4973], [20.9432, 6.4516, 0.7271], [20.949, 9.0021, 0.7328], [14.645, 6.3948, -5.2087], [14.608, 8.9623, -5.1882], [8.3807, 2.5745, -1.4977], [10.4682, 0.0058, -3.0187], [8.3893, 1.2843, -3.75], [8.3861, 3.826, -3.7613], [10.4718, 1.2867, -0.7517], [10.4681, 3.8687, -0.7365], [8.3744, 2.5629, 2.9801], [10.4729, 0.0173, 1.4795], [8.3757, 1.2968, 0.7204], [8.3777, 3.8514, 0.7338], [10.4674, 1.2786, 3.7349], [10.4658, 3.859, 3.745], [16.7626, 2.5474, -1.4803], [10.4797, -0.0013, 5.961], [8.381, 1.282, 5.2005], [8.3675, 3.8346, 5.2124], [2.0927, 1.2868, -0.7288], [18.8455, 3.912, -0.7804], [8.3816, 7.7018, -1.4778], [10.4697, 5.135, -2.9879], [16.7544, 6.4142, 5.2044], [16.7624, 8.9659, 5.1928], [10.4702, 6.4355, -0.7157], [10.465, 9.0165, -0.7128], [16.7467, 7.6696, -5.9568], [10.4664, 5.1484, 1.4984], [8.3841, 6.4305, 0.7452], [8.3747, 8.9856, 0.7423], [10.4689, 6.4044, 3.746], [18.847, 8.9722, -5.1748], [16.7485, 7.705, -1.4836], [10.4677, 5.1397, 5.962], [16.7443, 6.4107, -3.7375], [16.7381, 8.9557, -3.6985], [18.8439, 6.4436, -0.7513], [18.8461, 9.0073, -0.7313], [12.546, 2.568, 2.9996], [14.6699, 0.0163, 1.5004], [12.5623, 1.2964, 0.7259], [12.5472, 3.8631, 0.7291], [6.2729, 1.2785, -5.1942], [14.6728, 3.8417, 3.748], [12.5501, 7.7166, -1.4849], [14.6419, 5.1196, -2.993], [12.5551, 6.4164, -3.7506], [12.5481, 8.9805, -3.7312], [14.6434, 6.4197, -0.7302], [14.6572, 8.9965, -0.74], [12.5611, 7.6894, 2.9863], [14.649, 5.1534, 1.4897], [12.549, 6.4367, 0.7378], [12.5554, 8.9855, 0.735], [14.6641, 6.4011, 3.7403], [14.6885, 8.967, 3.753], [20.94, 7.716, -1.4907], [14.67, 5.1221, 5.9605], [12.5686, 6.4251, 5.2033], [12.5731, 8.9766, 5.2262], [6.2895, 6.4162, -0.7241], [23.0283, 8.9944, -0.7379], [16.7589, 7.6917, 2.9765], [18.8396, 5.2421, 1.4808], [16.7444, 6.4427, 0.727], [16.7463, 8.9984, 0.7272], [10.4673, 6.4373, -5.2102], [18.8452, 9.0065, 3.7372]]}}}}, "for reference, copper's vacancy, calculated alike": {"migration barrier, eV": {"r²SCAN": 0.81, "PBEsol": 0.82, "RPBE": 0.69}, "activation energy, with its formation, eV": {"r²SCAN": 1.96, "PBEsol": 2.07, "RPBE": 1.68}}, "doubts": ["Some of these results are doubtful; see the notes after them."], "notes_on_the_results": {"doubts": ["The potential's search left paths untried or unsettled that might be lower."]}, "run_times": ["r²SCAN relaxation of the crystal, and its stresses in each functional, in our DFT code (8 atoms): 138 s on 16 vCPUs (AMD EPYC).", "r²SCAN relaxation in our DFT code (128 atoms): 7 s on one H200.", "r²SCAN single point, with a search for lower electronic states, in our DFT code (128 atoms): 22 s on one H200.", "PBEsol single point, with a search for lower electronic states, in our DFT code (128 atoms): 14 s on one H200.", "RPBE single point, with a search for lower electronic states, in our DFT code (128 atoms): 14 s on one H200.", "r²SCAN vibrations in our DFT code, 2 runs (128 atoms): 21 s each on one H200.", "search for forms and paths on a learned potential (127 atoms): 6,221 s on 16 vCPUs (AMD EPYC).", "r²SCAN single points on proposed structures in our DFT code, 11 runs (127 atoms): 14 to 23 s each on one H100.", "r²SCAN relaxation in our DFT code, 16 runs (127 atoms): 9 to 13 s each on one H100.", "r²SCAN climbing-image elastic band in our DFT code, 13 runs (127 atoms): 22 to 31 s each on one H100.", "r²SCAN single point, with a search for lower electronic states, in our DFT code, 29 runs (127 atoms): 23 to 31 s each on one H100.", "PBEsol single point, with a search for lower electronic states, in our DFT code, 29 runs (127 atoms): 15 to 33 s each on one H100.", "RPBE single point, with a search for lower electronic states, in our DFT code, 29 runs (127 atoms): 16 to 33 s each on one H100.", "r²SCAN vibrations, for some of the atoms, in our DFT code, 40 runs (127 atoms): 141 to 191 s each on one H100."]}